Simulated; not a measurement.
{"material": "Pnma CaTiO₃(010) on C2/c BiO₂(100)", "family": "junctions of semiconductors and insulators", "design": {"substrate": "BiO2", "film": "CaTiO3", "fit": 1}, "method": "One abrupt interface between two stoichiometric slabs in vacuum, at 0 K, with the film strained to the substrate. Indices are on the axes of each space group's standard setting. Each crystal was relaxed beforehand in r²SCAN+rVV10 in VASP. The learned potential PET-MAD ranked its faces and endings, and with D3 chose the arrangement, and but for magnetic metals and some other magnets set the film's thinning and inner displacements and each slab's far face, which DFT holds as they are. r²SCAN+rVV10 in our DFT code (PAW, 480 eV, dipole correction) relaxed up to 6 Å on each side of the interface, and the same atoms of each slab alone, for up to three pairs of endings. The values are those of the pair with the highest work of separation less the cost of its two cuts, which is the potential's less what the bare slabs gain in DFT. Band edges are those of the unstrained bulk crystals in HSE06, plus any spin–orbit shift from r²SCAN in VASP, lined up by the atoms' potentials in each slab's middle, and followed to the interface along any field there.", "check_against_measurements": {"summary": "The valence offsets were compared with published measurements on 103 pairs, whatever face was measured, and the conduction offsets on 40, many of them derived from measured gaps. They were 0.91 and 0.93 eV off (root mean square). Half of the valence offsets were within 0.38 eV, but 19 missed by over 1 eV, and the worst by 3.9 eV. Sorted afterwards, those with a face that is said to be made neutral by a partly filled plane, or with a warning of a field, did no better than predicting no change, and those with a gap of over 6 eV were about 1.2 eV off. The work and the dipole are unchecked. About a fifth of the library was added after this comparison: most of its magnets, ordered alloys and semimetals, every crystal of over 24 atoms, and those with Pr, Nd or a noble gas.", "properties": {"valence offset": {"bar": "missed, with a mean error in a change of 0.92 eV, against a bar of 0.35 and 1.76 for predicting no change", "least_change_taken_as_resolved": "0.95 eV"}, "conduction offset": {"bar": "missed, with a mean error in a change of 0.70 eV, against a bar of 0.35 and 1.42 for predicting no change", "least_change_taken_as_resolved": "0.95 eV"}}}, "known_limit": "Our DFT code often warns that a k-mesh, which is shifted off Γ, lacks the crystal's symmetry. For 107 bulk crystals with that warning, the HSE06 gaps were within 0.1 eV of VASP's. Its effect on the slabs is untested.", "warnings": ["Nothing tests how far the two crystals would react in time, or whether this interface could be grown. Other faces, endings or oxygen contents can give very different values."], "caution": "Some of these results are doubtful; see the notes after them.", "substrate": {"formula": "BiO2", "space_group": "C2/c", "lattice_lengths_A": [12.357, 5.165, 5.562], "face": "(100)", "cells_in_the_ending": 1, "outer_planes_before_relaxing": "Bi, O₂ at 1.1 Å, O₂ at 2.1 Å, Bi₂ at 2.9 Å (the cut goes through a plane of Bi₂, and leaves it partly filled, with Bi)", "on_the_relaxed_bare_face": "each element's outermost atom lies at a depth of 0.0 Å for Bi and 0.5 Å for O", "hse06_gap_eV": 2.31, "r2scan_rvv10_gap_without_spin_orbit_coupling_eV": 1.63, "spin_orbit_coupling_included": true, "bare_ionisation_energy_eV": 6.28, "bare_electron_affinity_eV": 3.97}, "film": {"formula": "CaTiO3", "space_group": "Pnma", "lattice_lengths_A": [5.444, 7.62, 5.363], "face": "(010)", "cells_in_the_ending": 1, "outer_planes_before_relaxing": "O₂, Ti₂ at 0.3 Å, O₂ at 0.6 Å, Ca₂O₂ at 2.2 Å", "on_the_relaxed_bare_face": "each element's outermost atom lies at a depth of 0.0 Å for O, 0.4 Å for Ti and 2.1 Å for Ca", "note": "The lattice lengths are the unstrained crystal's, and the bare levels the strained film's.", "hse06_gap_eV": 3.93, "r2scan_rvv10_gap_without_spin_orbit_coupling_eV": 2.82, "spin_orbit_coupling_included": false, "bare_ionisation_energy_eV": 7.68, "bare_electron_affinity_eV": 3.75}, "fit": "1 cell of CaTiO₃(010) on 1 of BiO₂(100), with [001] along [010], in 28.7 Å² and 98 atoms; the film is strained by +2.2% and −3.7% in the plane and +0.8% along its normal", "values": {"valence_offset_eV": 0.14, "conduction_offset_eV": 1.76, "work_of_separation_J_per_m2": 1.16, "shortest_distance_across_A": 2.01, "interface_dipole_eV": 1.54, "alignment": "between types I and II, as the two valence edges are nearly level"}, "standard_errors": {}, "definitions": {"valence_offset_eV": "The film's valence edge less the substrate's.", "conduction_offset_eV": "The film's conduction edge less the substrate's.", "work_of_separation_J_per_m2": "The energy to part the interface into two relaxed slabs, with the film still strained.", "shortest_distance_across_A": "The shortest distance between an atom of the substrate and one of the film.", "interface_dipole_eV": "How far joining raises the film's levels against the substrate's, from where a common vacuum level puts them."}, "search": ["the learned potential PET-MAD, with D3's dispersion, relaxed 32 placings of 2 pairs of endings, and has a work of separation of 1.35 J/m² for this one", "BiO₂ ends, before relaxing and in one cell of its face, in Bi, O₂ at 1.1 Å, O₂ at 2.1 Å, Bi₂ at 2.9 Å (the cut goes through a plane of Bi₂, and leaves it partly filled, with Bi)", "CaTiO₃ ends, before relaxing and in one cell of its face, in O₂, Ti₂ at 0.3 Å, O₂ at 0.6 Å, Ca₂O₂ at 2.2 Å"], "other_endings": ["in the same DFT with CaTiO₃ ending in Ca₂O₂, O₂ at 1.6 Å, Ti₂ at 1.9 Å, O₂ at 2.2 Å, which ranks 0.41 J/m² behind: valence offset +0.31 eV, conduction offset +1.93 eV, dipole −0.84 eV and work of separation 0.74 J/m², with a bare ionisation energy of 5.13 eV for CaTiO₃ and O–Bi nearest across (its joined cell's furthest atom, of Bi, moved 0.69 Å)"], "bonding": "shortest distance across 2.01 Å (Ti–O, the film's atom first); contacts within 1.17 times their covalent radii and 0.7 Å of both atoms' shortest: Ti–O 7.0 per nm² at 2.01–2.08 Å, O–Bi 10.4 per nm² at 2.30–2.46 Å", "structure": {"cell_A": [[5.165, 0.0, 0.0], [0.0, 5.562, 0.0], [0.0, 0.0, 56.0]], "symbols": "Bi O O O O Bi Bi O O O O Bi Bi O O O O Bi Bi O O O O Bi Bi O O O O Bi Bi O O O O Bi Bi O O O O Bi Bi O O O O Bi Ca Ca O O O O Ti Ti O O Ca Ca O O O O Ti Ti O O Ca Ca O O O O Ti Ti O O Ca Ca O O O O Ti Ti O O Ca Ca O O O O Ti Ti O O", "substrate_atoms": 48, "positions_from_the_learned_potential_A": [[3.7, 1.94, 7.38], [4.63, 3.8, 7.85], [0.4, 1.13, 7.91], [3.01, 0.51, 8.99], [2.36, 3.05, 8.87], [3.93, 4.29, 9.7], [1.23, 1.48, 9.75], [4.84, 2.61, 10.64], [0.38, 5.33, 10.59], [3.03, 4.74, 11.51], [2.12, 1.96, 11.57], [1.36, 3.85, 12.65], [3.8, 1.07, 12.65], [2.14, 0.16, 13.74], [3.02, 2.94, 13.74], [0.33, 2.33, 14.72], [4.83, 5.12, 14.72], [1.29, 0.66, 15.58], [3.87, 3.44, 15.58], [2.25, 4.54, 16.44], [2.92, 1.76, 16.44], [0.44, 1.15, 17.41], [4.73, 3.93, 17.41], [3.95, 0.25, 18.51], [1.22, 3.03, 18.51], [4.73, 2.13, 19.6], [0.44, 4.91, 19.6], [2.92, 4.3, 20.58], [2.25, 1.52, 20.58], [3.87, 2.62, 21.43], [1.29, 5.4, 21.43], [4.83, 0.94, 22.29], [0.33, 3.72, 22.29], [3.02, 3.11, 23.27], [2.14, 0.33, 23.27], [1.36, 2.21, 24.36], [3.8, 4.99, 24.36], [2.06, 4.14, 25.44], [3.11, 1.34, 25.43], [0.4, 0.74, 26.73], [4.76, 3.52, 26.63], [1.3, 4.52, 27.36], [3.87, 1.77, 27.32], [2.13, 2.74, 27.91], [2.9, 0.07, 28.07], [0.79, 4.63, 29.45], [4.33, 1.92, 29.44], [1.41, 1.39, 29.64], [1.33, 2.08, 48.44], [3.85, 4.87, 48.44], [1.62, 4.39, 48.62], [3.57, 1.61, 48.62], [4.9, 3.4, 47.0], [0.28, 0.61, 47.0], [3.88, 1.81, 46.76], [1.3, 4.59, 46.76], [2.87, 0.06, 46.44], [2.31, 2.85, 46.44], [1.36, 1.45, 44.77], [3.82, 4.23, 44.77], [0.92, 4.64, 44.79], [4.26, 1.86, 44.79], [2.35, 2.9, 43.2], [2.83, 0.12, 43.2], [1.3, 4.53, 42.89], [3.88, 1.74, 42.89], [0.25, 0.59, 42.58], [4.93, 3.37, 42.58], [1.23, 2.03, 40.97], [3.95, 4.81, 40.97], [1.68, 4.4, 40.97], [3.5, 1.62, 40.97], [4.93, 3.37, 39.36], [0.25, 0.59, 39.36], [3.88, 1.74, 39.05], [1.3, 4.52, 39.05], [2.83, 0.12, 38.74], [2.35, 2.9, 38.74], [1.37, 1.46, 37.13], [3.81, 4.24, 37.13], [0.91, 4.65, 37.13], [4.27, 1.87, 37.13], [2.34, 2.89, 35.53], [2.84, 0.11, 35.54], [1.31, 4.57, 35.17], [3.87, 1.79, 35.19], [0.26, 0.61, 34.92], [4.91, 3.39, 34.92], [1.24, 2.04, 33.33], [3.96, 4.86, 33.27], [1.68, 4.42, 33.32], [3.5, 1.63, 33.32], [4.95, 3.32, 31.82], [0.21, 0.6, 31.7], [3.95, 1.85, 31.4], [1.35, 4.5, 31.31], [2.76, 0.12, 31.17], [2.28, 2.83, 31.2]], "relaxed_positions_A": [[3.7, 1.94, 7.38], [4.63, 3.8, 7.85], [0.4, 1.13, 7.91], [3.01, 0.51, 8.99], [2.36, 3.05, 8.87], [3.93, 4.29, 9.7], [1.23, 1.48, 9.75], [4.84, 2.61, 10.64], [0.38, 5.33, 10.59], [3.03, 4.74, 11.51], [2.12, 1.96, 11.57], [1.36, 3.85, 12.65], [3.8, 1.07, 12.65], [2.14, 0.16, 13.74], [3.02, 2.94, 13.74], [0.33, 2.33, 14.72], [4.83, 5.12, 14.72], [1.29, 0.66, 15.58], [3.87, 3.44, 15.58], [2.25, 4.54, 16.44], [2.92, 1.76, 16.44], [0.44, 1.15, 17.41], [4.73, 3.93, 17.41], [3.95, 0.25, 18.51], [1.22, 3.03, 18.51], [4.73, 2.13, 19.6], [0.44, 4.91, 19.6], [2.92, 4.3, 20.58], [2.25, 1.52, 20.58], [3.87, 2.62, 21.43], [1.29, 5.4, 21.43], [4.83, 0.94, 22.29], [0.33, 3.72, 22.29], [3.02, 3.11, 23.27], [2.14, 0.33, 23.27], [1.36, 2.21, 24.36], [3.8, 4.99, 24.36], [2.06, 4.14, 25.41], [3.1, 1.34, 25.39], [0.35, 0.66, 26.6], [4.78, 3.47, 26.54], [1.28, 4.5, 27.33], [3.87, 1.75, 27.3], [2.1, 2.69, 27.82], [2.9, 0.04, 28.01], [0.77, 4.64, 29.39], [4.35, 1.92, 29.36], [1.4, 1.35, 29.6], [1.34, 2.07, 48.39], [3.86, 4.85, 48.39], [1.63, 4.38, 48.57], [3.58, 1.59, 48.57], [4.91, 3.38, 46.95], [0.29, 0.6, 46.95], [3.89, 1.79, 46.7], [1.31, 4.57, 46.71], [2.88, 0.05, 46.39], [2.32, 2.83, 46.39], [1.37, 1.44, 44.72], [3.83, 4.22, 44.72], [0.93, 4.63, 44.74], [4.27, 1.85, 44.74], [2.36, 2.89, 43.15], [2.84, 0.11, 43.15], [1.31, 4.51, 42.84], [3.89, 1.73, 42.84], [0.26, 0.58, 42.53], [4.94, 3.36, 42.53], [1.24, 2.01, 40.92], [3.96, 4.79, 40.92], [1.69, 4.39, 40.92], [3.51, 1.61, 40.92], [4.94, 3.36, 39.31], [0.26, 0.58, 39.31], [3.89, 1.73, 39.0], [1.31, 4.51, 39.0], [2.84, 0.11, 38.69], [2.36, 2.89, 38.69], [1.38, 1.45, 37.08], [3.82, 4.23, 37.08], [0.92, 4.64, 37.08], [4.28, 1.86, 37.08], [2.34, 2.88, 35.47], [2.84, 0.11, 35.48], [1.32, 4.54, 35.16], [3.9, 1.76, 35.18], [0.26, 0.6, 34.87], [4.92, 3.38, 34.87], [1.25, 2.03, 33.3], [3.97, 4.85, 33.24], [1.69, 4.41, 33.25], [3.51, 1.62, 33.26], [4.94, 3.33, 31.77], [0.23, 0.6, 31.63], [3.95, 1.84, 31.4], [1.37, 4.48, 31.3], [2.76, 0.11, 31.11], [2.28, 2.82, 31.14]], "largest_force_eV_per_A": 0.03}, "notes_on_the_results": {"warnings": ["BiO₂'s bare levels, and so the dipole, are those of its partly filled plane, and may be far from a real surface's. So may the line-up, where the crystals hardly bond."]}, "run_times": ["structure search with the learned potential PET-MAD and D3 (98 atoms): 269 s on 16 vCPUs (AMD EPYC).", "r²SCAN+rVV10 potentials and edges of a bulk crystal in our DFT code, 2 runs (12 to 20 atoms): 10 to 20 s each on 16 vCPUs (AMD EPYC).", "HSE06 band edges of a bulk crystal in our DFT code (12 atoms): 13 s on 16 vCPUs (AMD EPYC).", "HSE06 band edges of a bulk crystal in our DFT code (20 atoms): 12 s on 60 vCPUs (AMD EPYC).", "r²SCAN+rVV10 relaxation of a slab in our DFT code, 5 runs (48 to 98 atoms): 57 to 658 s each on 16 vCPUs (Intel Xeon).", "r²SCAN+rVV10 single point of a slab in our DFT code, 5 runs (48 to 98 atoms): 25 to 164 s each on 16 vCPUs (Intel Xeon)."]}